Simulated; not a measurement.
{"property": "local vibrational modes of a defect", "host": "α-Al₂O₃", "formula": "Al2O3", "defect": "C on a site of O paired with Ga on a site of Al", "symbol": "C_O–Ga_Al", "charge": "+3", "space_group_of_the_host": "R-3c", "series": ["Local modes of C on a site of O paired with another defect, in α-Al₂O₃", "Local modes of C_O–Ga_Al in α-Al₂O₃, by charge", "Local modes of C_O–Ga_Al(+3) across hosts"], "method": "Every value is calculated by DFT, and not measured, in the plane-wave PAW program VASP 6.6.1, and is in the meta-GGA r²SCAN unless it's under another method's name. The cell has 80 sites, on the lattice of r²SCAN in our DFT code, with one mean-value k-point, a cutoff of 500 eV and the PAW files Al, C_GW_new, Ga_d_GW and O_GW_new. Its charge has a uniform background, and its forces no correction for that. Each run began with a rough one in PBEsol, from neutral atoms, whose mismatch in charge can set off a BRMIX warning there. The form and spin that it starts from were the lowest at this charge in HSE06, in a search of many sites, shapes and spins in our DFT code, on an earlier build, in which this charge is stable for some Fermi levels. That leaves out states whose carrier spreads into the host's bands. Such a search misses a lower form in about 4% of cases. r²SCAN relaxed that start, and moved the light atom (C#1) by ±0.02 Å along three axes. The other force constants began as the perfect supercell's in r²SCAN, with guessed springs for new bonds. Those that a local mode needs were then calculated, by further moves along it, until at least 95% of it lay along calculated moves. That analysis is by our own code. To compare methods, the screened hybrid HSE06 and the GGAs PBEsol and RPBE were each set to relax the defect in that cell, and to move it there along the highest of those modes, up to three (only the highest of a degenerate set), allowing for a small change in their shape. All keep that one lattice. Each method's own would change its values. There is no dispersion term, spin–orbit coupling, temperature or zero-point expansion of the lattice.", "lab_check": "For modes of heavier atoms, r²SCAN passed a check against 45 measured lines in semiconductors, with none in an oxide. It found no mode for one. Its harmonic values of the rest were 2.0% off on average and 9% at worst, and its changes between defects in one host were 8% off, with the right sign in 269 of the 270 that were over 3%. HSE06 was about 2% off, and PBEsol and RPBE 3 to 4% too low. Over both H and heavier atoms, 45 isotope shifts were 4.6% off. Most of the measured lines were read in abstracts, reviews and tables, and no mode in a gap of the host's bands was among them.", "known_error": "In 95 defects in oxides, nitrides and other crystals with wide gaps, a cell of about twice this size changed local modes by 0.5% on average and 2.6% at most, but for one that relaxed otherwise. A 2×2×2 k-mesh changed those of about 120 defects by 0.2% on average and 3% at most. Harder PAW files at 950 eV changed 115 defects' modes by 0.5% on average and 7% at most. Moving every atom changed three defects' by at most 0.2%. A mode near a band's edge can count as local in one cell and not in another, and one can be missed if it's weakly localised, above all in a gap, or if it lies mostly on a displaced neighbour. Under 1,000 cm⁻¹ HSE06's values, which come from its forces, are now and then rough. ", "definitions": "A local mode here lies outside the perfect crystal's phonon bands (over 1% above their top, or in a gap and 2.5% clear of them), and has at least 30% of its kinetic energy on the light atoms and their neighbours. The defect's other atoms may have modes of their own, which are given apart, and only where they were calculated and lie over 2% above the bands. The point group is that of the atoms within about 3 Å of the defect, to 0.05 Å. Modes that it makes degenerate are given as one, at their mean, since the cell's shape and its k-points can split them, and can lower the point group too. Wavenumbers are harmonic unless they're called anharmonic, and are for each element's commonest isotope. Whether a mode shows in infrared absorption or Raman scattering isn't calculated. A light atom's force constants and own wavenumbers are with every other atom held, along its three principal axes, and aren't lines of a spectrum. Its quartiles are those of the wavenumbers among which its kinetic energy along that axis is shared once all atoms move. Inside the host's bands these are rough, since they rest mostly on the perfect crystal's force constants, and are no sharp lines. A small v is a vacancy.", "structure_in_r²SCAN": {"shape": "One C lies between the sites, with 2 O at 1.41 to 1.43 Å, 1 Ga at 2.10 Å and 2 Al at 2.15 to 2.27 Å. One Ga lies on a 6-fold site of Al, with 5 O at 1.90 to 2.05 Å and 1 C at 2.10 Å. A 4-fold site of O is empty, 1.25 Å from the C and 1.93 Å from the Ga. Those two atoms are 2.10 Å apart. Of the host's other atoms, these have drawn apart: O–Al from 1.97 to 2.69 Å.", "point_group": "C1", "atoms_Å": {"C#1": "0.000 0.000 0.000", "O#2": "0.142 -1.145 0.815", "O#3": "0.162 1.092 0.913", "Ga#4": "1.050 -0.067 -1.819", "Al#5": "-1.592 1.443 -0.141", "Al#6": "-1.646 -1.520 0.343"}, "largest_force_left_eV/Å": 0.008}, "electrons_in_r²SCAN": {"net_spin_μB": 1, "moments_in_the_atoms'_spheres_μB": {"C#1": 0.41, "O#2": 0.06, "O#3": 0.05}, "least_gap_within_one_spin_at_the_k_point_eV": 3.23, "energies_of_other_net_spins_above_it_unrelaxed_eV": {"3 μB": 6.39}}, "top_of_the_host's_phonon_bands_in_r²SCAN": "877 cm⁻¹, from the force constants of a perfect cell of 190 sites. Those lack the long-range field of the longest longitudinal optical waves, which may lie higher, or in a gap. Without that field a gap among the optical bands can also close, and a mode in it then isn't listed.", "local_modes": [{"r²SCAN_wavenumber_cm⁻¹": 1059, "degeneracy": 1, "lies": "21% above the host's phonon bands", "shares_of_its_kinetic_energy": {"C#1": 0.65, "O#2": 0.24, "O#3": 0.07}, "moves_for_a_longest_of_1": {"C#1": "-0.14 0.34 -0.93", "O#2": "0.11 -0.33 0.39", "O#3": "0.04 0.09 0.26", "Al#5": "0.03 -0.03 -0.02", "Al#6": "-0.04 0.01 -0.04"}, "changes_of_bonds_with_those_moves": {"C#1–O#2": 1.33, "C#1–O#3": 0.59, "C#1–Ga#4": -0.75, "C#1–Al#5": -0.43, "C#1–Al#6": 0.29}, "direction_of_C#1's_move": "22° from the c axis", "isotopes_in_r²SCAN": [{"change": "¹³C in place of ¹²C at C#1", "wavenumber_cm⁻¹": 1032, "shift_cm⁻¹": -26.7}, {"change": "¹⁸O in place of ¹⁶O at O#2", "wavenumber_cm⁻¹": 1045, "shift_cm⁻¹": -13.4}], "by_method_cm⁻¹": {"r²SCAN": 1059, "HSE06": 1115, "PBEsol": 1048, "RPBE": 1034}, "methods'_range_as_%_of_their_mean": 7.7}, {"r²SCAN_wavenumber_cm⁻¹": 959, "degeneracy": 1, "lies": "9% above the host's phonon bands", "motion": "C#1 moves to and fro between O#2 and O#3, lengthening one distance as it shortens the other: an asymmetric stretch.", "shares_of_its_kinetic_energy": {"C#1": 0.55, "O#3": 0.23, "O#2": 0.06}, "moves_for_a_longest_of_1": {"C#1": "-0.06 -0.93 -0.36", "O#2": "-0.06 0.27 -0.09", "O#3": "0.13 0.40 0.36", "Al#5": "-0.10 -0.01 -0.07", "Al#6": "0.10 0.02 0.00"}, "changes_of_bonds_with_those_moves": {"C#1–O#2": -0.82, "C#1–O#3": 1.5, "C#1–Ga#4": -0.33, "C#1–Al#5": 0.63, "C#1–Al#6": -0.7}, "direction_of_C#1's_move": "69° from the c axis", "isotopes_in_r²SCAN": [{"change": "¹³C in place of ¹²C at C#1", "wavenumber_cm⁻¹": 939, "shift_cm⁻¹": -20.1}, {"change": "¹⁸O in place of ¹⁶O at O#3", "wavenumber_cm⁻¹": 947, "shift_cm⁻¹": -11.8}], "by_method_cm⁻¹": {"r²SCAN": 959, "HSE06": 1025, "PBEsol": 970, "RPBE": 948}, "methods'_range_as_%_of_their_mean": 7.9}], "light_atoms_in_r²SCAN": [{"atom": "C#1", "neighbours_Å": {"O#2": 1.412, "O#3": 1.433, "Ga#4": 2.101, "Al#5": 2.153, "Al#6": 2.266}, "principal_axes": [{"axis": "-0.12 0.26 -0.96", "force_constant_eV/Å²": 35.8, "own_wavenumber_cm⁻¹": 901, "quartiles_cm⁻¹": [520, 1060, 1060]}, {"axis": "-0.04 -0.96 -0.26", "force_constant_eV/Å²": 26.7, "own_wavenumber_cm⁻¹": 778, "quartiles_cm⁻¹": [330, 960, 960]}, {"axis": "0.99 -0.01 -0.12", "force_constant_eV/Å²": 14.9, "own_wavenumber_cm⁻¹": 581, "quartiles_cm⁻¹": [510, 600, 650]}]}], "bonds_by_method_Å": {"mean from C#1 to O#2 and O#3": {"r²SCAN": 1.423, "HSE06": 1.405, "PBEsol": 1.417, "RPBE": 1.428}}, "host_crystal": {"primitive_cell_Å": ["-4.7596 0.0000 0.0000", "2.3798 -4.1219 0.0000", "-2.3798 1.3740 4.3321"], "supercell_matrices": {"80 sites": [[-2, -2, 0], [-2, 0, 0], [0, 0, -2]]}}, "run_times": ["r²SCAN relaxation, force constants and local modes, in VASP, in the small cell (80 atoms): 3,417 s on 16 vCPUs (AMD EPYC).", "HSE06 relaxation and displacements, in VASP, in the small cell (80 atoms): 1,892 s on 32 vCPUs (AMD EPYC).", "PBEsol relaxation and displacements, in VASP, in the small cell (80 atoms): 703 s on 16 vCPUs (AMD EPYC).", "RPBE relaxation and displacements, in VASP, in the small cell (80 atoms): 383 s on 16 vCPUs (Intel Xeon).", "r²SCAN single point at another spin, in VASP, in the small cell (80 atoms): 157 s on 16 vCPUs (AMD EPYC)."]}